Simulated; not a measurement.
{"formula": "GeCl2·2H2O", "space_group": "P2_1/c", "property": "orbital make-up of the electronic states", "method": {"name": "r²SCAN+rVV10, with Löwdin's projections of the states", "program": "our DFT code", "known_error": "In our tests on 61 crystals, our DFT code and VASP agreed within 0.05 eV on a centre and 1 point on a share nine times in ten, but another choice of orbitals often changes a share by 10 to 60% of itself, and typically moves a centre by 0.1 eV, or by 0.3 for an early metal's d and 0.7 for a metal's p."}, "notes": ["Our DFT code projects the states on free atoms' orbitals, made orthogonal by Löwdin's method, and our own script averages over energy, so counts and shares are approximate.", "A shell's centre is the mean energy of the middle 80% of its filled states, over all its element's atoms, and its marks are the means around their 10% and 90% points. Its count includes its share of the bonds, so a formally empty shell has one too.", "What a shell has below the lowest energy that is counted, as in the 2s bands of N, O and F, is left out, so its count can be short.", "Energies are from the valence-band top, and states are counted down to −12 eV, or −17 for Ge 4s. A shell may have gaps between its marks, so its centre is a mean and needn't be a level. Weight in a distant band can pull a mark far out, and the centre too.", "The shares of the highest filled and the lowest empty state are means over any states that are degenerate with them. Those within 0.3 eV can differ, since a flatter band nearby can outweigh that state.", "The rest of the states lies in shells that aren't named, such as most elements' outer s, or in no orbital, as between the atoms.", "The remaining notes are on the crystal's structure and ground state.", "In a crystal of molecules, the gap in r²SCAN+rVV10 was typically 35 to 45% narrower than by G₀W₀ in our tests."], "structure": {"cell": {"a": 8.785, "b": 7.078, "c": 8.767, "beta": 114.49}, "sites": [["Ge", "4e", 0.1429, 0.219, 0.4712], ["O", "4e", 0.393, 0.1829, 0.0821], ["O", "4e", 0.4257, 0.6898, 0.5931], ["H", "4e", 0.3313, 0.7252, 0.0405], ["H", "4e", 0.3929, 0.0423, 0.0925], ["H", "4e", 0.4553, 0.2052, 0.0102], ["H", "4e", 0.4855, 0.7354, 0.7086], ["Cl", "4e", 0.2035, 0.0021, 0.6917], ["Cl", "4e", 0.2235, 0.0065, 0.3181]], "relaxed_in": "r²SCAN+rVV10", "starting_structure": "a guess, made by putting other elements into another crystal's structure, and relaxing or resizing it with learned potentials"}, "values": {"filled_shells": {"Ge 4s": {"electrons_per_atom": 1.8, "centre_eV": -4.77, "lower_mark_eV": -9.7, "upper_mark_eV": -0.1}, "Ge 4p": {"electrons_per_atom": 1.3, "centre_eV": -2.4, "lower_mark_eV": -4.6, "upper_mark_eV": -0.1}, "O 2p": {"electrons_per_atom": 4.9, "centre_eV": -5.16, "lower_mark_eV": -8.3, "upper_mark_eV": -2.3}, "H 1s": {"electrons_per_atom": 0.4, "centre_eV": -7.79, "lower_mark_eV": -8.3, "upper_mark_eV": -4.7}, "Cl 3p": {"electrons_per_atom": 5.4, "centre_eV": -1.81, "lower_mark_eV": -3.9, "upper_mark_eV": -0.6}}, "shares_within_0.3_eV_of_the_valence_band_top_percent": {"Cl 3p": 49, "Ge 4s": 28, "Ge 4p": 15, "O 2p": 6, "the rest": 1}, "shares_within_0.3_eV_of_the_conduction_band_bottom_percent": {"Ge 4p": 65, "Cl 3p": 12, "H 1s": 4, "O 2p": 2, "Ge 4s": 2, "the rest": 14}, "shares_of_the_highest_filled_state_percent": {"Cl 3p": 51, "Ge 4s": 26, "Ge 4p": 14, "O 2p": 7, "H 1s": 1, "the rest": 1}, "shares_of_the_lowest_empty_state_percent": {"Ge 4p": 62, "Cl 3p": 12, "H 1s": 4, "Ge 4s": 3, "O 2p": 2, "the rest": 17}}, "ground_state": {"method": "r²SCAN+rVV10", "program": "our DFT code", "energy_above_hull_meV_per_atom": 0, "magnetic_order": "none"}, "run_times": {"this_property": ["Our DFT code, r²SCAN+rVV10 single point with density of states (36 atoms, 4×4×4 k-mesh, 392-point k-mesh for the density of states): 65 s on 16 vCPUs (Intel Xeon)."]}}